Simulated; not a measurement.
{"formula": "NaGaCl3", "space_group": "P2_1/m", "property": "orbital make-up of the electronic states", "method": {"name": "r²SCAN+rVV10, with Löwdin's projections of the states", "program": "our DFT code", "known_error": "In our tests on 61 crystals, our DFT code and VASP agreed within 0.05 eV on a centre and 1 point on a share nine times in ten, but another choice of orbitals often changes a share by 10 to 60% of itself, and typically moves a centre by 0.1 eV, or by 0.3 for an early metal's d and 0.7 for a metal's p."}, "notes": ["Our DFT code projects the states on free atoms' orbitals, made orthogonal by Löwdin's method, and our own script averages over energy, so counts and shares are approximate.", "A shell's centre is the mean energy of the middle 80% of its filled states, over all its element's atoms, and its marks are the means around their 10% and 90% points. Its count includes its share of the bonds, so a formally empty shell has one too.", "Energies are from the valence-band top, and states are counted down to −17 eV. A shell may have gaps between its marks, so its centre is a mean and needn't be a level. Weight in a distant band can pull a mark far out, and the centre too.", "The shares of the highest filled and the lowest empty state are means over any states that are degenerate with them. Those within 0.3 eV can differ, since a flatter band nearby can outweigh that state.", "The rest of the states lies in shells that aren't named, such as most elements' outer s, or in no orbital, as between the atoms. Most metals' empty p shells aren't projected on, so their neighbours' counts and shares take in part of that weight.", "The remaining notes are on the crystal's structure and ground state.", "The gap of a halide in r²SCAN+rVV10 is typically 25 to 35% too narrow, by our tests."], "caution": "The crystal's structure or ground state is in some doubt; see the notes after the results.", "values": {"filled_shells": {"Ga 4s": {"electrons_per_atom": 1.0, "centre_eV": -6.0, "lower_mark_eV": -14.3, "upper_mark_eV": -0.6}, "Ga 4p": {"electrons_per_atom": 1.6, "centre_eV": null, "lower_mark_eV": null, "upper_mark_eV": -0.5}, "Cl 3p": {"electrons_per_atom": 5.5, "centre_eV": -2.04, "lower_mark_eV": -3.8, "upper_mark_eV": -1.1}}, "shares_within_0.3_eV_of_the_valence_band_top_percent": {"Cl 3p": 60, "Ga 4p": 22, "Ga 4s": 14, "the rest": 4}, "shares_within_0.3_eV_of_the_conduction_band_bottom_percent": {"Ga 4s": 47, "Cl 3p": 28, "Ga 4p": 9, "the rest": 16}, "shares_of_the_highest_filled_state_percent": {"Cl 3p": 62, "Ga 4p": 22, "Ga 4s": 14, "the rest": 2}, "shares_of_the_lowest_empty_state_percent": {"Ga 4s": 47, "Cl 3p": 26, "Ga 4p": 5, "the rest": 23}}, "structure": {"cell": {"a": 6.214, "b": 10.373, "c": 7.995, "beta": 91.28}, "sites": [["Na", "2a", 0, 0, 0], ["Na", "2d", 0.5, 0, 0.5], ["Ga", "2e", 0.0296, 0.25, 0.5417], ["Ga", "2e", 0.155, 0.25, 0.26], ["Cl", "2e", 0.6725, 0.25, 0.5754], ["Cl", "2e", 0.8841, 0.25, 0.0685], ["Cl", "4f", 0.1512, 0.0775, 0.6868], ["Cl", "4f", 0.3553, 0.081, 0.185]], "relaxed_in": "r²SCAN+rVV10", "starting_structure": "a guess, made by putting other elements into another crystal's structure, and relaxing or resizing it with learned potentials"}, "ground_state": {"method": "r²SCAN+rVV10", "program": "our DFT code", "energy_above_hull_meV_per_atom": 0, "magnetic_order": "none"}, "notes_on_the_results": {"notes": ["Part of Ga 4p lies far down, among the s bands, which pull its lower mark down to −14.8 eV, and can pull its centre too, which comes out at −5.34 eV, so neither is given as a value.", "The remaining notes are on the crystal's structure and ground state.", "Learned potentials relaxed some other structures of this formula and put them higher, and DFT didn't calculate them, so one may still be lower."]}, "run_times": {"this_property": ["Our DFT code, r²SCAN+rVV10 single point with density of states (20 atoms, 48 k-points, 378-point k-mesh for the density of states): 49 s on 16 vCPUs (Intel Xeon)."]}}